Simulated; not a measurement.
{"series": "The cleavage of diamond-cubic Si, with Sb on Si sites, 1 in 4 cells", "what_changes": "the plane", "about": "These values are gathered from the members' own records, and the series may have further members that aren't given here. A pair of members is compared in the methods that have both. The methods disagree on it if two put it in opposite orders, each by more than any stated margin, and it's otherwise too close to tell if one is within that margin. Signs are counted likewise. A percentage is null where the mean size is within the margin. Agreement between methods doesn't show that they're right.", "quantities": [{"quantity": "the change in the relaxed work of separation, in eV for each guest", "methods_and_checks": ["The work of separation is the energy to part the crystal at a cut, per unit area, and so is the sum of the two new faces' energies. The rigid one moves the two sides apart with no atom relaxed, and the traction is its slope with the opening. The relaxed work's change for each guest is the guest's energy on the new face less that in the crystal, which is the segregation energy in Rice and Wang's theory of embrittlement. A negative one weakens the crystal. The number of guests is fixed, as in a fast fracture, and every cell is neutral. r²SCAN relaxed a member in VASP 6.6.1 (a patched build), and any other functional is a single point on its structures, strained to its own lattice but for HSE06 and r²SCAN+rVV10. Values of this sort haven't been checked against measurements."], "members": [{"member": "(1 1 1)", "note": "The clean slab's relaxation reaches its held middle, whose bonds changed by up to 4.2% and whose forces reach 0.6 eV/Å. So a thicker slab may give a lower work. ", "HSE06": -2.0}, {"member": "(1 0 0)", "note": "From either of two starts, a single point for PBEsol's value kept under half the moments of the state that it repeats, so it may be another magnetic state's.", "r2SCAN": -2.08, "PBEsol": -1.56, "r2SCAN+rVV10": -2.03, "HSE06": -2.1}]}, {"quantity": "the change in the peak of the rigid traction, in per cent", "methods_and_checks": ["The work of separation is the energy to part the crystal at a cut, per unit area, and so is the sum of the two new faces' energies. The rigid one moves the two sides apart with no atom relaxed, and the traction is its slope with the opening. The relaxed work's change for each guest is the guest's energy on the new face less that in the crystal, which is the segregation energy in Rice and Wang's theory of embrittlement. A negative one weakens the crystal. The number of guests is fixed, as in a fast fracture, and every cell is neutral. r²SCAN relaxed a member in VASP 6.6.1 (a patched build), and any other functional is a single point on its structures, strained to its own lattice but for HSE06 and r²SCAN+rVV10. Values of this sort haven't been checked against measurements."], "members": [{"member": "(1 1 1)", "note": "The clean slab's relaxation reaches its held middle, whose bonds changed by up to 4.2% and whose forces reach 0.6 eV/Å. So a thicker slab may give a lower work. ", "r2SCAN": -14.5, "PBEsol": -12.6, "r2SCAN+rVV10": -13.8}, {"member": "(1 0 0)", "note": "From either of two starts, a single point for PBEsol's value kept under half the moments of the state that it repeats, so it may be another magnetic state's.", "r2SCAN": -6.6, "PBEsol": -8.2, "r2SCAN+rVV10": -6.2}], "agreement": {"margin": 1.0, "all methods": {"on_each_member's_sign": {"agree": 2, "disagree": 0}, "on_each_pair's_order": {"agree": 1, "disagree": 0}}, "PBEsol against r2SCAN": {"on_each_member's_sign": {"agree": 2, "disagree": 0}, "on_each_pair's_order": {"agree": 1, "disagree": 0}, "mean_difference": 0.15, "mean_absolute_difference_as_percent_of_the_mean_size": 16.6, "mean_absolute_difference_in_changes_between_members_as_percent_of_their_mean_size": 44.3}, "r2SCAN+rVV10 against r2SCAN": {"on_each_member's_sign": {"agree": 2, "disagree": 0}, "on_each_pair's_order": {"agree": 1, "disagree": 0}, "mean_difference": 0.55, "mean_absolute_difference_as_percent_of_the_mean_size": 5.2, "mean_absolute_difference_in_changes_between_members_as_percent_of_their_mean_size": 3.8}}}]}